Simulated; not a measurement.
{"material": "P3₁21 Te(10-10) on F-43m TiCoSb(100)", "family": "junctions of semiconductors and insulators", "design": {"substrate": "TiCoSb", "film": "Te", "fit": 1}, "method": "One abrupt interface between two stoichiometric slabs in vacuum, at 0 K, with the film strained to the substrate. Indices are on the axes of each space group's standard setting. Each crystal was relaxed beforehand in r²SCAN+rVV10 in VASP. The learned potential PET-MAD ranked its faces and endings, and with D3 chose the arrangement, and but for magnetic metals and some other magnets set the film's thinning and inner displacements and each slab's far face, which DFT holds as they are. r²SCAN+rVV10 in our DFT code (PAW, 480 eV, dipole correction) relaxed up to 6 Å on each side of the interface, and the same atoms of each slab alone, for up to three pairs of endings. The values are those of the pair with the highest work of separation less the cost of its two cuts, which is the potential's less what the bare slabs gain in DFT. Band edges are those of the unstrained bulk crystals in HSE06, plus any spin–orbit shift from r²SCAN in VASP, lined up by the atoms' potentials in each slab's middle, and followed to the interface along any field there.", "check_against_measurements": {"summary": "The valence offsets were compared with published measurements on 103 pairs, whatever face was measured, and the conduction offsets on 40, many of them derived from measured gaps. They were 0.91 and 0.93 eV off (root mean square). Half of the valence offsets were within 0.38 eV, but 19 missed by over 1 eV, and the worst by 3.9 eV. Sorted afterwards, those with a face that is said to be made neutral by a partly filled plane, or with a warning of a field, did no better than predicting no change, and those with a gap of over 6 eV were about 1.2 eV off. The work and the dipole are unchecked. About a fifth of the library was added after this comparison: most of its magnets, ordered alloys and semimetals, every crystal of over 24 atoms, and those with Pr, Nd or a noble gas.", "properties": {"valence offset": {"bar": "missed, with a mean error in a change of 0.92 eV, against a bar of 0.35 and 1.76 for predicting no change", "least_change_taken_as_resolved": "0.95 eV"}, "conduction offset": {"bar": "missed, with a mean error in a change of 0.70 eV, against a bar of 0.35 and 1.42 for predicting no change", "least_change_taken_as_resolved": "0.95 eV"}}}, "known_limit": "Our DFT code often warns that a k-mesh, which is shifted off Γ, lacks the crystal's symmetry. For 107 bulk crystals with that warning, the HSE06 gaps were within 0.1 eV of VASP's. Its effect on the slabs is untested.", "warnings": ["Nothing tests how far the two crystals would react in time, or whether this interface could be grown. Other faces, endings or oxygen contents can give very different values."], "caution": "Some of these results are doubtful; see the notes after them.", "substrate": {"formula": "TiCoSb", "space_group": "F-43m", "lattice_lengths_A": [5.84, 5.84, 5.84], "face": "(100)", "cells_in_the_ending": 2, "outer_planes_before_relaxing": "Co, Ti₂Sb₂ at 1.5 Å, Co₂ at 2.9 Å", "on_the_relaxed_bare_face": "each element's outermost atom lies at a depth of 0.0 Å for Co, 1.0 Å for Sb and 1.2 Å for Ti", "hse06_gap_eV": 1.4, "r2scan_rvv10_gap_without_spin_orbit_coupling_eV": 1.21, "spin_orbit_coupling_included": true, "bare_ionisation_energy_eV": 4.64, "bare_electron_affinity_eV": 3.24}, "film": {"formula": "Te", "space_group": "P3_121", "lattice_lengths_A": [4.467, 4.467, 5.95], "face": "(10-10)", "cells_in_the_ending": 1, "outer_planes_before_relaxing": "Te, Te at 1.0 Å, Te at 2.1 Å", "note": "The lattice lengths are the unstrained crystal's, and the bare levels the strained film's.", "hse06_gap_eV": 0.41, "r2scan_rvv10_gap_without_spin_orbit_coupling_eV": 0.34, "spin_orbit_coupling_included": true, "bare_ionisation_energy_eV": 4.65, "bare_electron_affinity_eV": 4.24}, "fit": "4 cells of Te(10-10) on 6 of TiCoSb(100), with [0001] along [001], in 102.3 Å² and 216 atoms; the film is strained by −1.9% and −1.9% in the plane and +2.9% along its normal", "values": {"valence_offset_eV": 0.5, "conduction_offset_eV": -0.49, "work_of_separation_J_per_m2": 1.64, "shortest_distance_across_A": 2.42, "interface_dipole_eV": 0.51, "alignment": "straddling (type I), with the lower conduction edge in Te and the higher valence edge in Te"}, "standard_errors": {}, "definitions": {"valence_offset_eV": "The film's valence edge less the substrate's.", "conduction_offset_eV": "The film's conduction edge less the substrate's.", "work_of_separation_J_per_m2": "The energy to part the interface into two relaxed slabs, with the film still strained.", "shortest_distance_across_A": "The shortest distance between an atom of the substrate and one of the film.", "interface_dipole_eV": "How far joining raises the film's levels against the substrate's, from where a common vacuum level puts them."}, "search": ["the learned potential PET-MAD, with D3's dispersion, relaxed 32 placings, and has a work of separation of 1.62 J/m² for this one", "TiCoSb(100) is made neutral by a partly filled outer plane, and ends, before relaxing and in 2 cells of its face, in Co, Ti₂Sb₂ at 1.5 Å, Co₂ at 2.9 Å", "Te ends, before relaxing and in one cell of its face, in Te, Te at 1.0 Å, Te at 2.1 Å", "Te is chiral, and the search may have laid it in either hand"], "other_endings": [], "bonding": "shortest distance across 2.42 Å (Te–Co, the film's atom first); contacts within 1.17 times their covalent radii and 0.7 Å of both atoms' shortest: Te–Co 6.8 per nm² at 2.42–2.58 Å, Te–Ti 5.9 per nm² at 2.74–3.02 Å", "structure": {"cell_A": [[4.129, 4.129, 0.0], [-12.387, 12.387, 0.0], [0.0, 0.0, 60.48]], "symbols": "Co Ti Sb Ti Sb Co Co Ti Sb Ti Sb Co Co Ti Sb Ti Sb Co Co Ti Sb Ti Sb Co Co Ti Sb Ti Sb Co Co Ti Sb Ti Sb Co Co Ti Sb Ti Sb Co Co Ti Sb Ti Sb Co Co Ti Sb Ti Sb Co Co Ti Sb Ti Sb Co Co Ti Sb Ti Sb Co Co Ti Sb Ti Sb Co Co Ti Sb Ti Sb Co Co Ti Sb Ti Sb Co Co Ti Sb Ti Sb Co Co Ti Sb Ti Sb Co Co Ti Sb Ti Sb Co Co Ti Sb Ti Sb Co Co Ti Sb Ti Sb Co Co Ti Sb Ti Sb Co Co Ti Sb Ti Sb Co Co Ti Sb Ti Sb Co Co Ti Sb Ti Sb Co Co Ti Sb Ti Sb Co Te Te Te Te Te Te Te Te Te Te Te Te Te Te Te Te Te Te Te Te Te Te Te Te Te Te Te Te Te Te Te Te Te Te Te Te Te Te Te Te Te Te Te Te Te Te Te Te Te Te Te Te Te Te Te Te Te Te Te Te Te Te Te Te Te Te Te Te Te Te Te Te", "substrate_atoms": 144, "positions_from_the_learned_potential_A": [[0.0, 6.2, 6.85], [-1.87, 6.2, 8.13], [-0.0, 3.93, 7.88], [1.87, 6.2, 8.13], [-0.0, 0.21, 7.88], [-2.07, 4.13, 9.47], [2.06, 4.13, 9.47], [-12.39, 12.39, 10.88], [2.06, 6.19, 10.95], [0.0, 4.13, 10.88], [-2.06, 6.19, 10.95], [0.0, 6.19, 12.37], [0.0, 2.06, 12.37], [-2.06, 6.19, 13.83], [0.0, 4.13, 13.83], [-2.06, 2.06, 13.83], [0.0, 0.0, 13.83], [-2.06, 4.13, 15.29], [2.06, 4.13, 15.29], [-0.0, 0.0, 16.75], [-2.06, 2.06, 16.75], [0.0, 4.13, 16.75], [-2.06, 6.19, 16.75], [0.0, 6.19, 18.21], [0.0, 2.06, 18.21], [-10.32, 14.45, 19.67], [0.0, 4.13, 19.67], [-2.06, 2.06, 19.67], [0.0, 0.0, 19.67], [-2.06, 4.13, 21.13], [2.06, 4.13, 21.13], [-0.0, 0.0, 22.59], [-2.06, 2.06, 22.59], [0.0, 4.13, 22.59], [-10.32, 14.45, 22.59], [0.0, 6.19, 24.05], [0.0, 2.06, 24.05], [2.07, 2.07, 25.51], [-0.01, 4.12, 25.51], [2.06, 6.18, 25.52], [-12.39, 12.39, 25.5], [-2.1, 4.12, 26.96], [2.06, 4.13, 26.94], [0.02, 0.02, 28.42], [2.02, 6.19, 28.45], [-0.0, 4.12, 28.42], [-10.25, 14.46, 28.43], [0.02, 2.07, 29.69], [-4.13, 10.33, 6.85], [-6.0, 10.33, 8.13], [-4.13, 8.06, 7.88], [-2.26, 10.33, 8.13], [-4.13, 4.34, 7.88], [-6.19, 8.26, 9.47], [-2.07, 8.26, 9.47], [-4.13, 4.13, 10.88], [-2.07, 10.32, 10.95], [-4.13, 8.26, 10.88], [-6.19, 10.32, 10.95], [-4.13, 10.32, 12.37], [-4.13, 6.19, 12.37], [-6.19, 10.32, 13.83], [-4.13, 8.26, 13.83], [-6.19, 6.19, 13.83], [-4.13, 4.13, 13.83], [-6.19, 8.26, 15.29], [-2.06, 8.26, 15.29], [-4.13, 4.13, 16.75], [-6.19, 6.19, 16.75], [-4.13, 8.26, 16.75], [-6.19, 10.32, 16.75], [-4.13, 10.32, 18.21], [-4.13, 6.19, 18.21], [-2.06, 6.19, 19.67], [-4.13, 8.26, 19.67], [-6.19, 6.19, 19.67], [-4.13, 4.13, 19.67], [-6.19, 8.26, 21.13], [-2.06, 8.26, 21.13], [-4.13, 4.13, 22.59], [-6.19, 6.19, 22.59], [-4.13, 8.26, 22.59], [-2.06, 6.19, 22.59], [-4.13, 10.32, 24.05], [-4.13, 6.19, 24.05], [-2.07, 6.18, 25.51], [-4.13, 8.26, 25.5], [-6.19, 6.2, 25.46], [-0.01, 8.25, 25.5], [-6.18, 8.29, 26.94], [-2.07, 8.23, 26.95], [0.0, 8.2, 28.41], [-2.08, 10.34, 28.32], [-4.09, 8.3, 28.44], [-2.06, 6.15, 28.45], [-4.24, 6.22, 29.84], [-8.26, 14.46, 6.85], [-10.13, 14.46, 8.13], [-8.26, 12.18, 7.88], [-6.39, 14.46, 8.13], [-8.26, 8.47, 7.88], [-10.32, 12.39, 9.47], [-6.19, 12.39, 9.47], [-8.26, 8.26, 10.88], [-6.2, 14.45, 10.95], [-8.26, 12.39, 10.88], [-10.32, 14.45, 10.95], [-8.26, 14.45, 12.37], [-8.26, 10.32, 12.37], [-10.32, 14.45, 13.83], [-8.26, 12.39, 13.83], [-10.32, 10.32, 13.83], [-8.26, 8.26, 13.83], [-10.32, 12.39, 15.29], [-6.19, 12.39, 15.29], [-8.26, 8.26, 16.75], [-10.32, 10.32, 16.75], [-8.26, 12.39, 16.75], [-10.32, 14.45, 16.75], [-8.26, 14.45, 18.21], [-8.26, 10.32, 18.21], [-6.19, 10.32, 19.67], [-8.26, 12.39, 19.67], [-10.32, 10.32, 19.67], [-8.26, 8.26, 19.67], [-10.32, 12.39, 21.13], [-6.19, 12.39, 21.13], [-8.26, 8.26, 22.59], [-10.32, 10.32, 22.59], [-8.26, 12.39, 22.59], [-6.19, 10.32, 22.59], [-8.26, 14.45, 24.05], [-8.26, 10.32, 24.05], [-6.19, 10.33, 25.53], [-8.25, 12.39, 25.5], [-10.32, 10.33, 25.51], [-8.26, 8.26, 25.5], [-10.32, 12.39, 26.94], [-6.18, 12.38, 26.97], [-8.26, 8.29, 28.4], [-6.29, 14.46, 28.43], [-8.28, 12.36, 28.41], [-6.13, 10.32, 28.5], [-8.31, 10.26, 29.72], [-0.78, 1.73, 53.63], [1.83, 1.93, 52.68], [1.98, 4.56, 51.55], [-11.5, 12.75, 49.57], [0.43, 3.63, 48.53], [-8.73, 15.56, 47.48], [-0.64, 1.95, 45.6], [1.98, 2.08, 44.55], [2.11, 4.72, 43.5], [-11.48, 12.79, 41.62], [0.43, 3.63, 40.57], [-8.73, 15.56, 39.52], [-0.64, 1.95, 37.64], [1.98, 2.08, 36.59], [2.2, 4.68, 35.54], [-10.35, 12.51, 32.76], [0.46, 4.02, 31.16], [3.88, 4.24, 31.2], [-3.88, 4.82, 53.63], [-1.26, 5.03, 52.68], [-1.12, 7.66, 51.55], [-2.21, 3.46, 49.57], [-2.66, 6.72, 48.53], [0.56, 6.26, 47.48], [-3.74, 5.05, 45.6], [-1.11, 5.18, 44.55], [-0.99, 7.81, 43.5], [-2.19, 3.5, 41.62], [-2.66, 6.72, 40.57], [0.56, 6.26, 39.52], [-3.74, 5.05, 37.64], [-1.11, 5.18, 36.59], [-0.91, 7.84, 35.53], [-1.74, 4.32, 32.78], [-3.11, 8.11, 31.04], [-3.99, 4.02, 31.19], [-6.97, 7.92, 53.63], [-4.36, 8.13, 52.68], [-4.21, 10.75, 51.55], [-5.31, 6.56, 49.57], [-5.76, 9.82, 48.53], [-2.54, 9.36, 47.48], [-6.84, 8.14, 45.6], [-4.21, 8.27, 44.55], [-4.08, 10.91, 43.5], [-5.29, 6.59, 41.62], [-5.76, 9.82, 40.57], [-2.54, 9.36, 39.52], [-6.84, 8.14, 37.64], [-4.21, 8.27, 36.59], [-4.09, 10.93, 35.4], [-4.66, 6.72, 34.09], [-5.29, 9.32, 32.85], [-6.05, 6.69, 31.49], [-10.07, 11.02, 53.63], [-7.46, 11.22, 52.68], [-7.31, 13.85, 51.55], [-8.4, 9.66, 49.57], [-8.86, 12.92, 48.53], [-5.63, 12.46, 47.48], [-9.93, 11.24, 45.6], [-7.31, 11.37, 44.55], [-7.18, 14.01, 43.5], [-8.38, 9.69, 41.62], [-8.86, 12.92, 40.57], [-5.63, 12.46, 39.52], [-9.93, 11.24, 37.64], [-7.31, 11.37, 36.59], [-7.13, 14.02, 35.5], [-8.02, 9.6, 33.84], [-8.05, 12.31, 31.17], [-4.77, 12.59, 31.27]], "relaxed_positions_A": [[0.0, 6.2, 6.85], [-1.87, 6.2, 8.13], [-0.0, 3.93, 7.88], [1.87, 6.2, 8.13], [-0.0, 0.21, 7.88], [-2.07, 4.13, 9.47], [2.06, 4.13, 9.47], [-12.39, 12.39, 10.88], [2.06, 6.19, 10.95], [0.0, 4.13, 10.88], [-2.06, 6.19, 10.95], [0.0, 6.19, 12.37], [0.0, 2.06, 12.37], [-2.06, 6.19, 13.83], [0.0, 4.13, 13.83], [-2.06, 2.06, 13.83], [0.0, 0.0, 13.83], [-2.06, 4.13, 15.29], [2.06, 4.13, 15.29], [0.0, 0.0, 16.75], [-2.06, 2.06, 16.75], [0.0, 4.13, 16.75], [-2.06, 6.19, 16.75], [0.0, 6.19, 18.21], [0.0, 2.06, 18.21], [-10.32, 14.45, 19.67], [0.0, 4.13, 19.67], [-2.06, 2.06, 19.67], [0.0, 0.0, 19.67], [-2.06, 4.13, 21.13], [2.06, 4.13, 21.13], [0.0, 0.0, 22.59], [-2.06, 2.06, 22.59], [0.0, 4.13, 22.59], [-10.32, 14.45, 22.59], [0.0, 6.19, 24.05], [0.0, 2.06, 24.05], [2.06, 2.06, 25.52], [0.0, 4.13, 25.52], [2.07, 6.19, 25.51], [-12.38, 12.38, 25.52], [-2.08, 4.13, 26.96], [2.07, 4.13, 26.96], [0.03, -0.02, 28.48], [2.08, 6.19, 28.43], [0.02, 4.15, 28.46], [-10.26, 14.45, 28.44], [0.03, 2.07, 29.76], [-4.13, 10.33, 6.85], [-6.0, 10.33, 8.13], [-4.13, 8.06, 7.88], [-2.26, 10.33, 8.13], [-4.13, 4.34, 7.88], [-6.19, 8.26, 9.47], [-2.07, 8.26, 9.47], [-4.13, 4.13, 10.88], [-2.07, 10.32, 10.95], [-4.13, 8.26, 10.88], [-6.19, 10.32, 10.95], [-4.13, 10.32, 12.37], [-4.13, 6.19, 12.37], [-6.19, 10.32, 13.83], [-4.13, 8.26, 13.83], [-6.19, 6.19, 13.83], [-4.13, 4.13, 13.83], [-6.19, 8.26, 15.29], [-2.06, 8.26, 15.29], [-4.13, 4.13, 16.75], [-6.19, 6.19, 16.75], [-4.13, 8.26, 16.75], [-6.19, 10.32, 16.75], [-4.13, 10.32, 18.21], [-4.13, 6.19, 18.21], [-2.06, 6.19, 19.67], [-4.13, 8.26, 19.67], [-6.19, 6.19, 19.67], [-4.13, 4.13, 19.67], [-6.19, 8.26, 21.13], [-2.06, 8.26, 21.13], [-4.13, 4.13, 22.59], [-6.19, 6.19, 22.59], [-4.13, 8.26, 22.59], [-2.06, 6.19, 22.59], [-4.13, 10.32, 24.05], [-4.13, 6.19, 24.05], [-2.07, 6.19, 25.52], [-4.12, 8.26, 25.52], [-6.18, 6.2, 25.47], [-0.0, 8.25, 25.51], [-6.19, 8.29, 26.95], [-2.06, 8.23, 26.96], [0.06, 8.2, 28.45], [-2.05, 10.34, 28.33], [-4.07, 8.33, 28.47], [-2.02, 6.17, 28.46], [-4.2, 6.18, 29.86], [-8.26, 14.46, 6.85], [-10.13, 14.46, 8.13], [-8.26, 12.18, 7.88], [-6.39, 14.46, 8.13], [-8.26, 8.47, 7.88], [-10.32, 12.39, 9.47], [-6.19, 12.39, 9.47], [-8.26, 8.26, 10.88], [-6.2, 14.45, 10.95], [-8.26, 12.39, 10.88], [-10.32, 14.45, 10.95], [-8.26, 14.45, 12.37], [-8.26, 10.32, 12.37], [-10.32, 14.45, 13.83], [-8.26, 12.39, 13.83], [-10.32, 10.32, 13.83], [-8.26, 8.26, 13.83], [-10.32, 12.39, 15.29], [-6.19, 12.39, 15.29], [-8.26, 8.26, 16.75], [-10.32, 10.32, 16.75], [-8.26, 12.39, 16.75], [-10.32, 14.45, 16.75], [-8.26, 14.45, 18.21], [-8.26, 10.32, 18.21], [-6.19, 10.32, 19.67], [-8.26, 12.39, 19.67], [-10.32, 10.32, 19.67], [-8.26, 8.26, 19.67], [-10.32, 12.39, 21.13], [-6.19, 12.39, 21.13], [-8.26, 8.26, 22.59], [-10.32, 10.32, 22.59], [-8.26, 12.39, 22.59], [-6.19, 10.32, 22.59], [-8.26, 14.45, 24.05], [-8.26, 10.32, 24.05], [-6.19, 10.33, 25.53], [-8.25, 12.39, 25.51], [-10.31, 10.33, 25.52], [-8.25, 8.26, 25.51], [-10.31, 12.38, 26.96], [-6.18, 12.37, 26.98], [-8.28, 8.23, 28.43], [-6.27, 14.44, 28.44], [-8.3, 12.38, 28.45], [-6.18, 10.31, 28.5], [-8.31, 10.22, 29.8], [-0.9, 1.77, 53.69], [1.72, 1.98, 52.73], [1.86, 4.61, 51.6], [-11.62, 12.8, 49.63], [0.32, 3.67, 48.58], [-8.85, 15.6, 47.53], [-0.76, 2.0, 45.65], [1.87, 2.13, 44.6], [1.99, 4.76, 43.56], [-11.6, 12.83, 41.67], [0.32, 3.67, 40.62], [-8.85, 15.6, 39.58], [-0.76, 2.0, 37.69], [1.87, 2.13, 36.64], [2.11, 4.74, 35.6], [-10.32, 12.64, 32.83], [0.48, 4.06, 31.2], [3.93, 4.21, 31.26], [-3.99, 4.87, 53.69], [-1.38, 5.08, 52.73], [-1.23, 7.7, 51.6], [-2.33, 3.51, 49.63], [-2.78, 6.77, 48.58], [0.44, 6.31, 47.53], [-3.86, 5.09, 45.65], [-1.23, 5.22, 44.6], [-1.11, 7.86, 43.56], [-2.31, 3.54, 41.67], [-2.78, 6.77, 40.62], [0.44, 6.31, 39.58], [-3.86, 5.09, 37.69], [-1.23, 5.22, 36.64], [-1.02, 7.86, 35.6], [-1.72, 4.12, 32.84], [-3.22, 8.13, 31.12], [-3.97, 4.0, 31.23], [-7.09, 7.97, 53.69], [-4.48, 8.17, 52.73], [-4.33, 10.8, 51.6], [-5.42, 6.61, 49.63], [-5.88, 9.87, 48.58], [-2.65, 9.41, 47.53], [-6.95, 8.19, 45.65], [-4.33, 8.32, 44.6], [-4.2, 10.96, 43.56], [-5.4, 6.64, 41.67], [-5.88, 9.87, 40.62], [-2.65, 9.41, 39.58], [-6.95, 8.19, 37.69], [-4.33, 8.32, 36.64], [-4.19, 11.03, 35.56], [-4.87, 6.74, 34.12], [-5.39, 9.28, 32.91], [-6.03, 6.57, 31.5], [-10.19, 11.07, 53.69], [-7.57, 11.27, 52.73], [-7.43, 13.9, 51.6], [-8.52, 9.7, 49.63], [-8.97, 12.96, 48.58], [-5.75, 12.51, 47.53], [-10.05, 11.29, 45.65], [-7.43, 11.42, 44.6], [-7.3, 14.05, 43.56], [-8.5, 9.74, 41.67], [-8.97, 12.96, 40.62], [-5.75, 12.51, 39.58], [-10.05, 11.29, 37.69], [-7.43, 11.42, 36.64], [-7.27, 14.07, 35.6], [-8.14, 9.69, 33.91], [-8.09, 12.34, 31.18], [-4.76, 12.61, 31.38]], "largest_force_eV_per_A": 0.042}, "notes_on_the_results": {"warnings": ["The slab of TiCoSb carries a field, by which its levels are put 0.27 eV higher at the interface than in its middle. The values are less sure for that.", "Alone, the slab of TiCoSb has states deep in its gap, as a face that isn't fully reconstructed does. Its bare levels, the dipole and the work may therefore be far from a real surface's, and so may the line-up where the crystals hardly bond.", "The joined cell has next to no gap in r²SCAN, so the offsets depend on how the states there are filled.", "The joined cell has rearranged, moving an atom of Te in Te by 2.1 Å, and another search could end elsewhere."]}, "run_times": ["structure search with the learned potential PET-MAD and D3 (216 atoms): 309 s on 16 vCPUs (Intel Xeon).", "r²SCAN+rVV10 potentials and edges of a bulk crystal in our DFT code, 2 runs (3 atoms): 4 to 10 s each on 16 vCPUs (AMD EPYC, Intel Xeon).", "HSE06 band edges of a bulk crystal in our DFT code, 2 runs (3 atoms): 7 to 9 s each on 16 vCPUs (AMD EPYC).", "r²SCAN+rVV10 relaxation of a slab in our DFT code (216 atoms): 3,386 s on 60 vCPUs (Intel Xeon).", "r²SCAN+rVV10 single point of a slab in our DFT code (216 atoms): 335 s on 60 vCPUs (AMD EPYC).", "r²SCAN+rVV10 relaxation of a slab in our DFT code, 2 runs (72 to 144 atoms): 101 to 529 s each on 16 vCPUs (AMD EPYC).", "r²SCAN+rVV10 single point of a slab in our DFT code, 2 runs (72 to 144 atoms): 131 to 225 s each on 16 vCPUs (AMD EPYC, Intel Xeon).", "r²SCAN+rVV10 relaxation of a slab in our DFT code, with no result as it stopped with an error, 2 runs: 507 to 674 s each on 16 vCPUs (AMD EPYC, Intel Xeon).", "r²SCAN+rVV10 single point of a slab in our DFT code, with no result as it stopped with an error, 2 runs: 549 to 553 s each on 16 vCPUs (AMD EPYC)."]}